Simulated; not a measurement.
{"formula": "CsKCuSb", "space_group": "Cmcm", "property": "band gap", "method": {"name": "HSE06, without phonons or spin–orbit coupling, but for the values that name the coupling", "program": "dft", "known_error": "In our tests on 80 compounds of Cu or Ag, HSE06 missed the measured gap by 0.35 eV on average, and was usually too narrow."}, "notes": ["The change that spin–orbit coupling makes to the gap is from HSE06 made self-consistent with it.", "Coordinates of k are in the reciprocal axes of the conventional cell."], "values": {"band_gap_eV": 1.2, "gap_type": "indirect", "valence_top_at": "zone-boundary point k = (0, 1, 0)", "conduction_bottom_at": "Γ", "least_direct_gap_eV": 1.33, "least_direct_gap_at": "zone-boundary point k = (0, 1, 0)", "band_gap_with_spin_orbit_eV": 1.19, "least_direct_gap_with_spin_orbit_eV": 1.32}, "structure": {"cell": {"a": 6.087, "b": 14.523, "c": 6.273}, "sites": [["Cs", "4c", 0, 0.4191, 0.25], ["K", "4c", 0, 0.7624, 0.25], ["Cu", "4a", 0, 0, 0], ["Sb", "4c", 0, 0.1325, 0.25]], "relaxed_in": "r²SCAN+rVV10", "starting_structure": "a guess, made by putting other elements into a known structure and scaling its cell"}, "ground_state": {"method": "r²SCAN+rVV10", "program": "dft", "energy_above_hull_meV_per_atom": 34, "band_gap_eV": 0.8, "band_gap_with_spin_orbit_eV": 0.79, "magnetic_order": "none"}, "notes_on_the_results": {"notes": ["The remaining notes are on the crystal's structure and ground state.", "The crystal's relaxation began in space group P2_1/m with 8 atoms in the primitive cell, and ended within 0.03 Å of the higher symmetry of space group Cmcm."]}, "run_times": {"this_property": ["HSE06 single point (8 atoms, 60 k-points): 27 s on 16 vCPUs (Intel Xeon).", "HSE06 single point with band energies (8 atoms, 20 k-points, bands at 1 k-point): 10 s on 16 vCPUs (Intel Xeon).", "HSE06+SOC single point with band energies (8 atoms, 20 k-points, bands at 1 k-point): 37 s on 16 vCPUs (Intel Xeon).", "Together these used 20 vCPU-minutes."]}}